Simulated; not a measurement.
{"formula": "HfV3B4", "space_group": "Pmm2", "property": "plasma frequency and Fermi velocity", "method": {"name": "r²SCAN", "program": "The DFT code and BoltzTraP2 26.3.1", "known_error": "In our tests on 28 metals, its plasma frequencies missed the measured ones by 13% in the median and were mostly too high, most of all in the magnets Fe and FeSn, at 1.7 and 2.6 times the measured."}, "notes": ["BoltzTraP2 interpolated the bands from 2790 irreducible k-points. The sums over the Fermi surface are at 300 K, without spin–orbit coupling. The plasma frequency is Drude's, unscreened. All electrons are taken to have one mean free path λ, which isn't calculated. Correlations that make electrons heavier are left out."], "values": {"plasma_frequency_eV": 3.22, "rms_fermi_velocity_1e5_m_per_s": 3.68, "resistivity_times_mean_free_path_1e-16_ohm_m2": 18.4, "lowest_plasma_frequency_eV": 2.44, "highest_plasma_frequency_eV": 3.9, "resistivity_times_mean_free_path_along_best_axis_1e-16_ohm_m2": 13.3, "resistivity_times_mean_free_path_along_worst_axis_1e-16_ohm_m2": 28.9}, "structure": {"cell": {"a": 3.023, "b": 3.127, "c": 8.438}, "sites": [["Hf", "1a", 0, 0, 0], ["V", "1b", 0, 0.5, 0.5042], ["V", "1c", 0.5, 0, 0.3078], ["V", "1d", 0.5, 0.5, 0.7774], ["B", "1a", 0, 0, 0.7013], ["B", "1b", 0, 0.5, 0.2286], ["B", "1c", 0.5, 0, 0.5832], ["B", "1d", 0.5, 0.5, 0.1197]], "relaxed_in": "r²SCAN", "starting_structure": "a guess, made by putting other elements into a known structure and scaling its cell"}, "ground_state": {"method": "r²SCAN", "program": "dft", "energy_above_hull_meV_per_atom": 80, "magnetic_order": "none"}, "notes_on_the_results": {"notes": ["The plasma frequency is 3.90 eV along a, 3.14 along b and 2.44 along c, with a root mean square of 3.22. On their own k-mesh, these sums have 0.29 states per eV and atom at the Fermi level.", "The resistivity times λ is 13.3 × 10⁻¹⁶ Ω m² along a, 18.9 along b and 28.9 along c, with a harmonic mean of 18.4."]}, "run_times": {"this_property": ["r²SCAN single point with band energies (8 atoms, 616 k-points, bands at 168 k-points): 23 s on 4 vCPUs (AMD EPYC).", "r²SCAN single point with band energies, 7 runs (8 atoms, 616 k-points): from 11 s (bands at 320 k-points) to 21 s (bands at 1,395 k-points) on 16 vCPUs (AMD EPYC), summing to 1.8 min.", "BoltzTraP2, band interpolation and Boltzmann transport, 4 runs (8 atoms, 6 bands): from 3 s (168 irreducible k-points) to 49 s (2,790 irreducible k-points) on 4 vCPUs (AMD EPYC), summing to 63 s.", "Together these used 35 vCPU-minutes."]}}